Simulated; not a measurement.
{"material": "amorphous Ge₁₂Ga₈Te₈₀", "family": "chalcogenide glasses", "design": {"Ge": 12, "As": 0, "Sb": 0, "Si": 0, "Ga": 8, "chalcogens": {"Te": 100}}, "nominal_atomic_percent": {"Ge": 12, "Ga": 8, "Te": 80.0}, "method": "One small cell of this glass, which a learned potential quenched from the melt. r²SCAN-D3 in the DFT code relaxed the atoms without spin, in a cell whose volume the potential had set, and HSE06 was run on the result. A gap lies between a cell's highest filled and lowest empty levels at Γ. The gap without tail states leaves about four orbitals per hundred atoms out of each band. The formation energy is from the elements' crystals, with no correction. The quench is many orders of magnitude faster than any real melt's, and the glass has no hydrogen or pores, so a deposited film may be denser or lighter. This composition may crystallise or unmix when it is really melted. In tests r²SCAN-D3 lowered the potential's resting cells by 20 to 75 meV/atom, so the potential's structures are approximate.", "check_against_measurements": "None of these values has been checked against measurements.", "atoms_in_the_cell": {"Ga": 8, "Ge": 9, "Te": 65}, "shows_crystalline_order": false, "formation_energy_ev_per_atom": -0.009, "r2scan_gap_ev": 0.274, "r2scan_gap_without_tail_states_ev": 0.853, "hse06_gap_ev": 0.395, "hse06_gap_without_tail_states_ev": 1.145, "relaxation": {"converged": true, "steps": 12, "energy_change_ev": -2.709, "largest_force_left_ev_per_angstrom": 0.054}, "structure_from_the_learned_potential": {"cubic_cell_side_angstrom": 14.272, "positions_angstrom": {"Ga": [[4.1, 3.847, 3.707], [13.307, 12.485, 3.699], [7.111, 9.443, 12.795], [6.126, 1.556, 6.813], [3.326, 13.632, 13.575], [4.08, 4.743, 7.402], [13.935, 8.293, 10.896], [7.175, 12.987, 0.107]], "Ge": [[11.197, 10.171, 6.802], [9.831, 7.199, 13.331], [11.787, 1.629, 3.698], [14.077, 11.794, 7.262], [4.513, 12.111, 6.897], [1.141, 11.486, 9.375], [10.464, 3.957, 5.944], [4.518, 8.146, 6.156], [11.689, 8.927, 13.188]], "Te": [[6.825, 4.319, 1.102], [3.81, 7.556, 12.863], [3.233, 10.33, 5.496], [6.107, 11.739, 2.127], [3.466, 6.313, 2.853], [11.624, 12.584, 7.701], [5.886, 8.193, 8.407], [12.219, 1.991, 6.534], [3.925, 3.304, 12.266], [9.666, 10.006, 4.692], [2.792, 5.224, 13.92], [0.802, 13.324, 5.413], [6.232, 7.521, 4.251], [14.095, 8.014, 13.479], [10.496, 0.71, 13.214], [8.703, 7.567, 5.629], [2.474, 6.53, 6.457], [4.65, 14.253, 5.223], [13.069, 2.024, 10.696], [3.3, 12.912, 9.072], [6.614, 4.053, 12.63], [10.497, 3.252, 9.676], [5.825, 8.245, 0.452], [6.982, 11.232, 7.278], [14.179, 12.47, 11.487], [12.709, 6.144, 9.981], [8.569, 0.597, 6.908], [11.874, 10.079, 10.671], [7.153, 13.475, 3.994], [12.168, 5.936, 5.78], [11.218, 10.867, 0.618], [14.055, 4.181, 6.869], [12.676, 1.376, 0.532], [10.2, 4.608, 13.051], [8.934, 11.351, 13.166], [1.857, 9.023, 9.77], [3.183, 11.001, 13.583], [5.171, 1.747, 9.251], [1.685, 10.592, 1.603], [5.054, 2.287, 1.839], [9.044, 0.842, 9.636], [8.872, 7.424, 1.482], [13.695, 9.28, 6.298], [2.022, 2.597, 4.685], [10.88, 13.37, 3.838], [13.272, 9.833, 3.503], [9.542, 3.151, 3.677], [11.572, 6.895, 2.157], [5.358, 10.547, 11.174], [5.986, 4.006, 5.638], [0.615, 6.342, 2.865], [8.149, 7.533, 11.397], [7.419, 11.966, 9.91], [2.576, 0.266, 1.63], [0.104, 4.357, 11.236], [10.294, 8.663, 8.714], [5.686, 14.271, 12.694], [2.762, 2.642, 8.224], [8.716, 0.658, 1.028], [0.083, 12.983, 1.233], [5.228, 5.763, 9.518], [1.575, 0.414, 11.845], [0.301, 3.583, 2.725], [8.734, 4.605, 7.806], [12.111, 4.429, 0.741]]}}, "structure_relaxed_by_dft": {"cubic_cell_side_angstrom": 14.272, "positions_angstrom": {"Ga": [[4.111, 3.594, 3.574], [13.595, 12.474, 3.828], [6.975, 9.473, 12.726], [6.466, 1.636, 6.533], [3.18, 13.679, 13.429], [4.226, 4.662, 7.129], [13.778, 8.35, 11.033], [7.024, 12.959, 0.263]], "Ge": [[11.111, 10.234, 6.915], [9.591, 7.092, 13.499], [12.037, 1.588, 3.585], [14.147, 11.874, 7.358], [4.517, 12.196, 7.01], [1.206, 11.595, 9.421], [10.49, 3.997, 5.772], [4.447, 8.254, 6.468], [11.393, 8.84, 13.34]], "Te": [[6.649, 4.008, 0.827], [3.776, 7.615, 12.882], [3.122, 10.39, 5.762], [6.02, 11.417, 2.128], [3.854, 6.133, 2.677], [11.711, 12.501, 8.052], [5.813, 8.201, 8.722], [12.317, 2.29, 6.71], [4.208, 3.535, 11.668], [9.865, 10.166, 4.645], [3.156, 5.025, 13.667], [0.962, 13.44, 5.625], [6.214, 7.755, 4.571], [13.903, 8.343, 13.631], [10.334, 0.814, 13.506], [8.78, 7.699, 5.712], [2.565, 6.498, 6.448], [4.895, 14.158, 5.144], [12.418, 2.01, 11.138], [3.308, 13.154, 9.163], [6.987, 3.537, 12.497], [10.204, 3.509, 9.679], [5.712, 8.432, 0.514], [6.9, 11.116, 7.371], [14.065, 12.776, 11.278], [12.667, 6.035, 10.219], [8.913, 0.75, 6.833], [11.565, 9.865, 10.805], [7.187, 12.88, 4.142], [12.342, 5.868, 5.15], [10.668, 10.88, 0.538], [13.74, 4.593, 7.237], [12.583, 1.349, 0.742], [10.465, 4.658, 13.142], [8.715, 11.51, 12.944], [1.601, 9.036, 9.657], [2.806, 11.053, 13.327], [5.439, 1.704, 8.939], [1.976, 10.624, 1.699], [5.121, 1.831, 1.877], [8.803, 1.099, 9.599], [8.505, 7.235, 1.623], [13.656, 9.377, 6.433], [1.87, 2.696, 4.527], [11.21, 13.34, 4.136], [13.847, 9.836, 3.691], [9.581, 2.774, 3.674], [11.274, 7.183, 2.241], [5.141, 10.697, 11.287], [6.093, 3.955, 5.299], [1.108, 6.257, 2.46], [8.034, 7.425, 11.497], [7.08, 12.18, 9.874], [2.437, 0.395, 1.48], [14.184, 4.094, 11.447], [9.96, 8.634, 8.642], [5.623, 14.258, 12.758], [3.002, 2.479, 7.791], [8.734, 0.236, 1.466], [0.154, 12.829, 1.275], [5.713, 5.476, 9.175], [1.628, 0.556, 11.617], [0.99, 3.5, 2.002], [8.718, 4.902, 7.572], [12.055, 4.692, 1.124]]}}, "run_times": ["a learned potential's quench at 0.5 K/ps in LAMMPS, 4 melts to a run, 4 runs (400 atoms): 3,807 to 5,488 s each on 4 vCPUs (AMD EPYC, Intel Xeon).", "a learned potential's quench of 6 small cells in LAMMPS (80 atoms): 242 s on 4 vCPUs (AMD EPYC).", "r²SCAN-D3 relaxation, 6 runs (77 to 82 atoms): 330 to 809 s each on 16 vCPUs (AMD EPYC, Intel Xeon).", "r²SCAN-D3 single point, 6 runs (77 to 82 atoms): 9 to 23 s each on 16 vCPUs (AMD EPYC, Intel Xeon).", "HSE06 single point, 6 runs (77 to 82 atoms): 29 to 111 s each on 16 vCPUs (AMD EPYC, Intel Xeon)."]}